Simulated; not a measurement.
{"series": "Diffusion of Sn in place of Si, with one Si vacancy, along grain boundaries of NiSi2 (fluorite)", "what_changes": "the boundary", "about": "These values are gathered from the members' own records, and the series may have further members that aren't given here. A pair of members is compared in the methods that have both. The methods disagree on it if two put it in opposite orders, each by more than any stated margin, and it's otherwise too close to tell if one is within that margin. Signs are counted likewise. A percentage is null where the mean size is within the margin. Agreement between methods doesn't show that they're right.", "quantities": [{"quantity": "migration barrier in the easiest direction, in eV", "methods_and_checks": ["r²SCAN forms and saddles in the DFT code, from a learned potential's search, with the other methods as single points on those structures, scaled to their own lattices. They're at 0 K, with one defect in a small periodic cell. Each migration barrier counts from the lowest state in its own cell, so a boundary that binds the mover can have a higher one than the crystal and still carry more. A migration barrier leaves out the cost of forming the defect. Antisites weren't sought beside a guest, while one of the host's own defects stands for any small group that was found with that atom less or more. Too few measurements could be compared to pass or fail our migration barriers in conducting compounds. The mean error of r²SCAN was 1.56 eV for 3 loosely measured activation energies of guests in films of TiN (205% of their size, with all of ours too high). Such measurements disagree widely, and a film may have open gaps between its grains. "], "members": [{"member": "Σ11 (113)[1-10] symmetric tilt boundary", "r²SCAN": 2.13, "PBEsol": 2.02, "RPBE": 1.86}, {"member": "Σ5 (310)[001] symmetric tilt boundary", "note": "At the boundary a lone Si vacancy's lowest form has antisites in r²SCAN. Those weren't sought systematically beside the guest, so the pair may be only metastable, and its values don't compare with that vacancy's.", "r²SCAN": 1.62, "PBEsol": 1.51, "RPBE": 1.45}, {"member": "Σ5 (210)[001] symmetric tilt boundary", "r²SCAN": 2.13, "PBEsol": 2.02, "RPBE": 1.93}], "agreement": {"margin": 0.05, "all methods": {"on_each_member's_sign": {"agree": 3, "disagree": 0}, "on_each_pair's_order": {"agree": 2, "disagree": 0, "too_close_to_tell": 1}}, "PBEsol against r²SCAN": {"on_each_member's_sign": {"agree": 3, "disagree": 0}, "on_each_pair's_order": {"agree": 2, "disagree": 0, "too_close_to_tell": 1}, "mean_difference": -0.11, "mean_absolute_difference_as_percent_of_the_mean_size": 5.6, "mean_absolute_difference_in_changes_between_members_as_percent_of_their_mean_size": 0.0}, "RPBE against r²SCAN": {"on_each_member's_sign": {"agree": 3, "disagree": 0}, "on_each_pair's_order": {"agree": 2, "disagree": 0, "too_close_to_tell": 1}, "mean_difference": -0.213, "mean_absolute_difference_as_percent_of_the_mean_size": 10.9, "mean_absolute_difference_in_changes_between_members_as_percent_of_their_mean_size": 19.6}}}, {"quantity": "segregation energy of the lowest state, in eV (negative where it's bound)", "methods_and_checks": ["r²SCAN forms and saddles in the DFT code, from a learned potential's search, with the other methods as single points on those structures, scaled to their own lattices. They're at 0 K, with one defect in a small periodic cell. Each migration barrier counts from the lowest state in its own cell, so a boundary that binds the mover can have a higher one than the crystal and still carry more. A migration barrier leaves out the cost of forming the defect. Antisites weren't sought beside a guest, while one of the host's own defects stands for any small group that was found with that atom less or more. Too few measurements could be compared to pass or fail our migration barriers in conducting compounds. The mean error of r²SCAN was 1.56 eV for 3 loosely measured activation energies of guests in films of TiN (205% of their size, with all of ours too high). Such measurements disagree widely, and a film may have open gaps between its grains. "], "members": [{"member": "Σ11 (113)[1-10] symmetric tilt boundary", "r²SCAN": -1.46, "PBEsol": -1.53, "RPBE": -1.53}, {"member": "Σ5 (310)[001] symmetric tilt boundary", "note": "At the boundary a lone Si vacancy's lowest form has antisites in r²SCAN. Those weren't sought systematically beside the guest, so the pair may be only metastable, and its values don't compare with that vacancy's."}, {"member": "Σ5 (210)[001] symmetric tilt boundary", "r²SCAN": -1.17, "PBEsol": -1.13, "RPBE": -1.23}]}, {"quantity": "migration barrier in the easiest direction less the perfect crystal's, in eV", "methods_and_checks": ["r²SCAN forms and saddles in the DFT code, from a learned potential's search, with the other methods as single points on those structures, scaled to their own lattices. They're at 0 K, with one defect in a small periodic cell. Each migration barrier counts from the lowest state in its own cell, so a boundary that binds the mover can have a higher one than the crystal and still carry more. A migration barrier leaves out the cost of forming the defect. Antisites weren't sought beside a guest, while one of the host's own defects stands for any small group that was found with that atom less or more. Too few measurements could be compared to pass or fail our migration barriers in conducting compounds. The mean error of r²SCAN was 1.56 eV for 3 loosely measured activation energies of guests in films of TiN (205% of their size, with all of ours too high). Such measurements disagree widely, and a film may have open gaps between its grains. "], "members": [{"member": "Σ11 (113)[1-10] symmetric tilt boundary", "r²SCAN": 0.64, "PBEsol": 0.67, "RPBE": 0.56}, {"member": "Σ5 (310)[001] symmetric tilt boundary", "note": "At the boundary a lone Si vacancy's lowest form has antisites in r²SCAN. Those weren't sought systematically beside the guest, so the pair may be only metastable, and its values don't compare with that vacancy's.", "r²SCAN": 0.13, "PBEsol": 0.16, "RPBE": 0.16}, {"member": "Σ5 (210)[001] symmetric tilt boundary", "r²SCAN": 0.64, "PBEsol": 0.66, "RPBE": 0.64}], "agreement": {"margin": 0.05, "all methods": {"on_each_member's_sign": {"agree": 3, "disagree": 0}, "on_each_pair's_order": {"agree": 2, "disagree": 0, "too_close_to_tell": 1}}, "PBEsol against r²SCAN": {"on_each_member's_sign": {"agree": 3, "disagree": 0}, "on_each_pair's_order": {"agree": 2, "disagree": 0, "too_close_to_tell": 1}, "mean_difference": 0.0267, "mean_absolute_difference_as_percent_of_the_mean_size": 5.7, "mean_absolute_difference_in_changes_between_members_as_percent_of_their_mean_size": 2.0}, "RPBE against r²SCAN": {"on_each_member's_sign": {"agree": 3, "disagree": 0}, "on_each_pair's_order": {"agree": 2, "disagree": 0, "too_close_to_tell": 1}, "mean_difference": -0.0167, "mean_absolute_difference_as_percent_of_the_mean_size": 7.8, "mean_absolute_difference_in_changes_between_members_as_percent_of_their_mean_size": 21.6}}}, {"quantity": "activation energy of that mover's dilute flux in the easiest direction less the perfect crystal's, in eV (with the segregation energy counted)", "methods_and_checks": ["r²SCAN forms and saddles in the DFT code, from a learned potential's search, with the other methods as single points on those structures, scaled to their own lattices. They're at 0 K, with one defect in a small periodic cell. Each migration barrier counts from the lowest state in its own cell, so a boundary that binds the mover can have a higher one than the crystal and still carry more. A migration barrier leaves out the cost of forming the defect. Antisites weren't sought beside a guest, while one of the host's own defects stands for any small group that was found with that atom less or more. Too few measurements could be compared to pass or fail our migration barriers in conducting compounds. The mean error of r²SCAN was 1.56 eV for 3 loosely measured activation energies of guests in films of TiN (205% of their size, with all of ours too high). Such measurements disagree widely, and a film may have open gaps between its grains. "], "members": [{"member": "Σ11 (113)[1-10] symmetric tilt boundary", "r²SCAN": -0.82, "PBEsol": -0.86, "RPBE": -0.96}, {"member": "Σ5 (310)[001] symmetric tilt boundary", "note": "At the boundary a lone Si vacancy's lowest form has antisites in r²SCAN. Those weren't sought systematically beside the guest, so the pair may be only metastable, and its values don't compare with that vacancy's."}, {"member": "Σ5 (210)[001] symmetric tilt boundary", "r²SCAN": -0.53, "PBEsol": -0.47}]}]}